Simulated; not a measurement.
{"formula": "Y3Pd8Ag", "space_group": "R3m", "property": "orbital make-up of the electronic states", "method": {"name": "r²SCAN, with Löwdin's projections of the states", "program": "our DFT code", "known_error": "In our tests on 61 crystals, our DFT code and VASP agreed within 0.05 eV on a centre and 1 point on a share nine times in ten, but another choice of orbitals often changes a share by 10 to 60% of itself, and typically moves a centre by 0.1 eV, or by 0.3 for an early metal's d and 0.7 for a metal's p."}, "notes": ["Our DFT code projects the states on free atoms' orbitals, made orthogonal by Löwdin's method, and our own script averages over energy, so counts and shares are approximate.", "A shell's centre is the mean energy of the middle 80% of its filled states, over all its element's atoms, and its marks are the means around their 10% and 90% points. Its count includes its share of the bonds, so a formally empty shell has one too.", "Energies are from the Fermi level, and states are counted down to −12 eV, or −17 for Y 4d. A shell may have gaps between its marks, so its centre is a mean and needn't be a level. Weight in a distant band can pull a mark far out, and the centre too.", "Densities of states are of both spins, and are converged to about 5%, except beside narrow peaks and in dips. Those at the Fermi level are averaged over about 0.1 eV, so beside a steep edge they take in its tail.", "The rest of the states lies in shells that aren't named, such as most elements' outer s, or in no orbital, as between the atoms. Most metals' empty p shells aren't projected on, so their neighbours' counts and shares take in part of that weight.", "The d shell of Y is wide enough to take in part of the neighbours' states, so its weight in the filled states and at the Fermi level can be too high."], "structure": {"cell": {"a": 5.352, "c": 26.372}, "sites": [["Y", "3a", 0, 0, 0], ["Y", "3a", 0, 0, 0.1311], ["Y", "3a", 0, 0, 0.5208], ["Pd", "3a", 0, 0, 0.321], ["Pd", "3a", 0, 0, 0.8209], ["Pd", "9b", 0.1664, 0.8336, 0.405], ["Pd", "9b", 0.1682, 0.8318, 0.9037], ["Ag", "3a", 0, 0, 0.6393]], "relaxed_in": "r²SCAN", "starting_structure": "a guess, made by putting other elements into a known structure and scaling its cell"}, "values": {"filled_shells": {"Y 4d": {"electrons_per_atom": 1.9, "centre_eV": -2.65, "lower_mark_eV": -4.7, "upper_mark_eV": -0.4}, "Pd 4d": {"electrons_per_atom": 9.3, "centre_eV": -2.94, "lower_mark_eV": -4.7, "upper_mark_eV": -1.2}, "Ag 4d": {"electrons_per_atom": 9.8, "centre_eV": -4.56, "lower_mark_eV": -5.1, "upper_mark_eV": -3.0}}, "states_at_the_fermi_level_per_eV_per_atom": 0.49, "mean_states_per_eV_per_atom_in_ranges_from_the_fermi_level": {"−1.5 to 0 eV": 0.76, "−0.3 to 0 eV": 0.65, "0 to 0.3 eV": 0.33, "0 to 1.5 eV": 0.46}, "shares_at_the_fermi_level_percent": {"Pd 4d": 56, "Y 4d": 22, "the rest": 22}, "states_at_the_fermi_level_per_eV_per_atom_of_its_element": {"Y 4d": 0.43, "Pd 4d": 0.41, "Ag 4d": 0.02}}, "ground_state": {"method": "r²SCAN", "program": "our DFT code", "energy_above_hull_meV_per_atom": 126, "magnetic_order": "none"}, "notes_on_the_results": {"notes": ["Within 1.5 eV of the Fermi level the density of states, per eV and atom and averaged over about 0.1 eV, is highest (1.38) at −1.40 eV. Within 1.5 eV of the Fermi level it is lowest (0.28) at +0.25 eV."]}, "run_times": {"this_property": ["Our DFT code, r²SCAN single point with density of states (12 atoms, 8×8×8 k-mesh, 15×15×15 k-mesh for the density of states): 3.0 min on 16 vCPUs (Intel Xeon)."]}}